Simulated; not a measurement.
{"series": "Vacancies, alone or with a guest, diffusing along the coincidence interface of Si-terminated NiSi2(111) with O-terminated α-quartz SiO2(0001)", "what_changes": "the moving element", "about": "These values are gathered from the members' own records, and the series may have further members that aren't given here. A pair of members is compared in the methods that have both. The methods disagree on it if two put it in opposite orders, each by more than any stated margin, and it's otherwise too close to tell if one is within that margin. Signs are counted likewise. A percentage is null where the mean size is within the margin. Agreement between methods doesn't show that they're right.", "quantities": [{"quantity": "migration barrier in the easiest direction, in eV", "methods_and_checks": ["r²SCAN forms and saddles in the DFT code, from a learned potential's search, with the other methods as single points on those structures, scaled to their own lattices. They're at 0 K, with one defect in a small periodic cell. Each migration barrier counts from the lowest state in its own cell, so an interface that binds the mover can have a higher one than the crystal and still carry more. A migration barrier leaves out the cost of forming the defect. Antisites weren't sought beside a guest, while one of the host's own defects stands for any small group that was found with that atom less or more. Guests weren't tried inside the liner or cap. This sort missed its lab check, of activation energies along wires' interfaces. Differences between liners or caps were off by 0.39 eV, or 128% of their measured size. Real liners and caps are often amorphous, and ours are crystals. The clean interface already has Ni on a site of the crystal's Si (4.9 Å from the plane). Sites here are named by their atoms in the clean cell. So a guest or vacancy in such an atom's place is really on the other sublattice, and its binding includes that antisite's removal, while the other element in its place restores the crystal's order."], "members": [{"member": "B in place of Si, with one Si vacancy", "note": "At the interface a lone Si vacancy's lowest form has antisites in r²SCAN. Those weren't sought systematically beside the guest, so the pair may be only metastable, and its values don't compare with that vacancy's.", "r²SCAN": 2.7, "PBEsol": 2.48, "RPBE": 2.41}, {"member": "C in place of Si, with one Si vacancy", "note": "For C in place of Si, with one Si vacancy, at the interface: in this narrow cell it can travel through its periodic image, by a closed row of displaced atoms or by leaving a part of itself behind, which is no lone defect's route. Such forms, and the hops whose proposed paths do so, were set aside. At the interface a lone Si vacancy's lowest form has antisites in r²SCAN. Those weren't sought systematically beside the guest, so the pair may be only metastable, and its values don't compare with that vacancy's.", "r²SCAN": 3.01, "PBEsol": 3.12, "RPBE": 2.5}, {"member": "Al in place of Si, with one Si vacancy", "note": "At the interface a lone Si vacancy's lowest form has antisites in r²SCAN. Those weren't sought systematically beside the guest, so the pair may be only metastable, and its values don't compare with that vacancy's.", "PBEsol": 2.43, "RPBE": 2.51}, {"member": "the Si vacancy", "note": "At the interface its lowest form is Ni on Si and an empty site of Ni, which in r²SCAN is 0.09 eV under the lowest listed one with no antisite. For the Si vacancy, at the interface: in its lowest form the two sides have sheared by 0.4 Å, which one defect couldn't do to a wide interface, so its energy depends on the cell's coverage.", "r²SCAN": 1.47, "PBEsol": 1.48, "RPBE": 1.51}, {"member": "P in place of Si, with one Si vacancy", "note": "At the interface a lone Si vacancy's lowest form has antisites in r²SCAN. Those weren't sought systematically beside the guest, so the pair may be only metastable, and its values don't compare with that vacancy's.", "r²SCAN": 2.44, "PBEsol": 2.2, "RPBE": 2.09}, {"member": "S in place of Si, with one Si vacancy", "note": "For S in place of Si, with one Si vacancy, at the interface: in its lowest form the two sides have sheared by 0.5 Å, which one defect couldn't do to a wide interface, so its energy depends on the cell's coverage. For S in place of Si, with one Si vacancy, at the interface: the host can rebuild around it into a structure that is 0.14 eV lower in r²SCAN, at the relaxations' settings. That was set aside, so its forms here are only metastable, and a route through rebuilt ones might have a lower top. At the interface a lone Si vacancy's lowest form has antisites in r²SCAN. Those weren't sought systematically beside the guest, so the pair may be only metastable, and its values don't compare with that vacancy's.", "r²SCAN": 3.09, "PBEsol": 3.07, "RPBE": 2.63}, {"member": "Cl in place of Si, with one Si vacancy", "note": "For Cl in place of Si, with one Si vacancy, at the interface: in this narrow cell it can travel through its periodic image, by a closed row of displaced atoms or by leaving a part of itself behind, which is no lone defect's route. Such forms, and the hops whose proposed paths do so, were set aside. For Cl in place of Si, with one Si vacancy, at the interface: the host can rebuild around it into a structure that is 0.55 eV lower in r²SCAN, at the relaxations' settings. That was set aside, so its forms here are only metastable, and a route through rebuilt ones might have a lower top. At the interface a lone Si vacancy's lowest form has antisites in r²SCAN. Those weren't sought systematically beside the guest, so the pair may be only metastable, and its values don't compare with that vacancy's."}, {"member": "the Ni vacancy", "note": "For the Ni vacancy, at the interface: in this narrow cell it can travel through its periodic image, by a closed row of displaced atoms or by leaving a part of itself behind, which is no lone defect's route. Such forms, and the hops whose proposed paths do so, were set aside, though one such form lies 0.07 eV lower in r²SCAN, at the relaxations' settings. For the Ni vacancy, at the interface: in its lowest form the two sides have sheared by 0.4 Å, which one defect couldn't do to a wide interface, so its energy depends on the cell's coverage.", "r²SCAN": 3.52, "PBEsol": 3.3, "RPBE": 3.02}, {"member": "As in place of Si, with one Si vacancy", "note": "At the interface a lone Si vacancy's lowest form has antisites in r²SCAN. Those weren't sought systematically beside the guest, so the pair may be only metastable, and its values don't compare with that vacancy's.", "r²SCAN": 2.4, "PBEsol": 2.15, "RPBE": 1.98}, {"member": "Sb in place of Si, with one Si vacancy", "note": "For Sb in place of Si, with one Si vacancy, at the interface: in this narrow cell it can travel through its periodic image, by a closed row of displaced atoms or by leaving a part of itself behind, which is no lone defect's route. Such forms, and the hops whose proposed paths do so, were set aside. At the interface a lone Si vacancy's lowest form has antisites in r²SCAN. Those weren't sought systematically beside the guest, so the pair may be only metastable, and its values don't compare with that vacancy's.", "r²SCAN": 2.69, "PBEsol": 2.4, "RPBE": 2.31}]}, {"quantity": "segregation energy of the lowest state, in eV (negative where it's bound)"}, {"quantity": "migration barrier in the easiest direction less the perfect crystal's, in eV", "methods_and_checks": ["r²SCAN forms and saddles in the DFT code, from a learned potential's search, with the other methods as single points on those structures, scaled to their own lattices. They're at 0 K, with one defect in a small periodic cell. Each migration barrier counts from the lowest state in its own cell, so an interface that binds the mover can have a higher one than the crystal and still carry more. A migration barrier leaves out the cost of forming the defect. Antisites weren't sought beside a guest, while one of the host's own defects stands for any small group that was found with that atom less or more. Guests weren't tried inside the liner or cap. This sort missed its lab check, of activation energies along wires' interfaces. Differences between liners or caps were off by 0.39 eV, or 128% of their measured size. Real liners and caps are often amorphous, and ours are crystals. The clean interface already has Ni on a site of the crystal's Si (4.9 Å from the plane). Sites here are named by their atoms in the clean cell. So a guest or vacancy in such an atom's place is really on the other sublattice, and its binding includes that antisite's removal, while the other element in its place restores the crystal's order."]}, {"quantity": "activation energy of that mover's dilute flux in the easiest direction less the perfect crystal's, in eV (with the segregation energy counted)", "methods_and_checks": ["r²SCAN forms and saddles in the DFT code, from a learned potential's search, with the other methods as single points on those structures, scaled to their own lattices. They're at 0 K, with one defect in a small periodic cell. Each migration barrier counts from the lowest state in its own cell, so an interface that binds the mover can have a higher one than the crystal and still carry more. A migration barrier leaves out the cost of forming the defect. Antisites weren't sought beside a guest, while one of the host's own defects stands for any small group that was found with that atom less or more. Guests weren't tried inside the liner or cap. This sort missed its lab check, of activation energies along wires' interfaces. Differences between liners or caps were off by 0.39 eV, or 128% of their measured size. Real liners and caps are often amorphous, and ours are crystals. The clean interface already has Ni on a site of the crystal's Si (4.9 Å from the plane). Sites here are named by their atoms in the clean cell. So a guest or vacancy in such an atom's place is really on the other sublattice, and its binding includes that antisite's removal, while the other element in its place restores the crystal's order."]}]}